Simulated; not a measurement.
{"title": "Ordered monolayers of R–PO(OH)₂ (R = dodecyl) on bare Nb(110)", "method": "Plane-wave PAW DFT in VASP 6.6.1, at 0 K with no vibrations. rev-vdW-DF2 relaxed the structures, and r²SCAN+rVV10, optB88-vdW and BEEF-vdW are single points on those. The three vdW-DFs use VASP's recommended PAW datasets at 500 eV, and r²SCAN+rVV10 harder ones at 600 eV. The single points have real-space projectors, a dipole correction and on a metal a finer mesh of k-points than the relaxations. Smearing is Gaussian, of 0.15 eV on a metal and otherwise 0.03, and energies are extrapolated to none. At each density, rigid molecules with extended chains were packed from random starts, the learned potential PET-MAD-S with D3 relaxed and varied the best of those, and DFT relaxed the lowest few. The free molecule is the lowest of up to four conformers, with its chain extended. A second search on the potential began from the lowest arrangements of the heads and their protons that it had found with ethyl tails.", "known_errors": "This kind of calculation missed our marks against measured monolayers, each of which was compared at its measured density, or else at the one with the lowest energy per molecule. For 33 layers the change of work function was off by 0.5 to 0.6 eV (69 to 87%, by the functional), mostly too negative, which is about as poor as guessing one value. Only 8 of those were measured from a clean face, and there rev-vdW-DF2 was off by 0.4 eV (56%). The tilts of 22 were off by 23° (109%), mostly too large. The thicknesses of 13 were off by 18%, and the densities of 18 by 19%, both mostly too small. The energies are unchecked. A second, harder search of 55 random layers found a packing over 0.1 eV lower for 3 of them, by up to 0.3 eV (16%). It moved their changes of work function, which depend strongly on the packing, by about 0.14 eV (12%) on average, and by up to 1.6 eV. Finer k-points moved 16 layers' energies by at most 0.02 eV (0.3% on average). The layer is a perfect crystal with at most three molecules in its cell, on a flat face. So small a cell can space the heads unevenly, which overstates a layer's crowding. A real layer has disordered chains, domains and pinholes, and may rebuild the face, as thiolates do on Cu, Ag and Au by binding adatoms. The search started from the stated form of the head, with acidic protons free to move, so another form may be lower. No barrier to forming the layer, or to its falling apart, was calculated. The energies leave out the entropy that a gas loses on binding, and any solvent, so they don't by themselves say which density forms. ", "face": {"name": "bare Nb(110)", "made": "The slab was cut from the bulk crystal, with 4 atomic layers. The lowest 2 are held at the bulk's places. It keeps the lattice constants of r²SCAN+rVV10, and was relaxed again in each layer's own cell."}, "molecule": {"formula": "C₁₂H₂₇O₃P", "smiles": "OP(=O)(O)CCCCCCCCCCCC", "R": "dodecyl"}, "equation": "R–PO(OH)₂ → RPO₃H* + ½ H₂", "notation": "* marks what is on the face, and a negative energy is downhill from the clean face and the gas. A tilt is from the face's normal, and the thickness runs from the clean face's highest atom to each molecule's highest, both other than H, and is averaged over the cell's molecules. The change of work function is that of the vacuum level over the face, against that under the slab.", "layers": [{"molecules_per_nm²": 5.21, "area_per_molecule_Å²": 19.2, "molecules_in_the_cell": 2, "k_points": "5×9", "energy_of_the_equation_per_molecule_eV": {"rev-vdW-DF2": -3.94, "r²SCAN+rVV10": -4.2, "optB88-vdW": -4.5, "BEEF-vdW": -3.17}, "energy_per_area_in_rev-vdW-DF2_eV_per_nm²": -20.5, "change_of_work_function_eV": {"rev-vdW-DF2": -2.38, "r²SCAN+rVV10": -2.58, "optB88-vdW": -2.35, "BEEF-vdW": -2.27}, "work_function_of_the_clean_slab_eV": {"rev-vdW-DF2": 4.68, "r²SCAN+rVV10": 4.67, "optB88-vdW": 4.7, "BEEF-vdW": 4.68}, "tilt_of_each_tail_degrees": [25, 26], "thickness_Å": 17.1, "gauche_bonds_within_the_cell's_tails": 0, "each_molecule's_bonds_to_the_face_Å": ["O–Nb 2.24, O–Nb 2.27, O–Nb 2.34, O–Nb 2.35", "O–Nb 2.22, O–Nb 2.24"], "packings_relaxed_with_the_potential": 236, "DFT's_other_packings_above_it_eV_per_molecule": [0.15, 0.16, 0.17]}, {"molecules_per_nm²": 4.34, "area_per_molecule_Å²": 23.0, "molecules_in_the_cell": 1, "k_points": "8×10", "energy_of_the_equation_per_molecule_eV": {"rev-vdW-DF2": -4.0, "r²SCAN+rVV10": -4.25, "optB88-vdW": -4.51, "BEEF-vdW": -3.43}, "energy_per_area_in_rev-vdW-DF2_eV_per_nm²": -17.4, "change_of_work_function_eV": {"rev-vdW-DF2": -2.31, "r²SCAN+rVV10": -2.5, "optB88-vdW": -2.29, "BEEF-vdW": -2.22}, "work_function_of_the_clean_slab_eV": {"rev-vdW-DF2": 4.68, "r²SCAN+rVV10": 4.68, "optB88-vdW": 4.71, "BEEF-vdW": 4.68}, "tilt_of_each_tail_degrees": [37], "thickness_Å": 15.3, "gauche_bonds_within_the_cell's_tails": 0, "each_molecule's_bonds_to_the_face_Å": ["O–Nb 2.30, O–Nb 2.31, O–Nb 2.32, O–Nb 2.36"], "packings_relaxed_with_the_potential": 234, "DFT's_other_packings_above_it_eV_per_molecule": [0.07, 0.21]}, {"molecules_per_nm²": 3.72, "area_per_molecule_Å²": 26.9, "molecules_in_the_cell": 2, "k_points": "4×9", "energy_of_the_equation_per_molecule_eV": {"rev-vdW-DF2": -4.05, "r²SCAN+rVV10": -4.3, "optB88-vdW": -4.58, "BEEF-vdW": -3.47}, "energy_per_area_in_rev-vdW-DF2_eV_per_nm²": -15.1, "change_of_work_function_eV": {"rev-vdW-DF2": -2.0, "r²SCAN+rVV10": -2.17, "optB88-vdW": -1.98, "BEEF-vdW": -1.91}, "work_function_of_the_clean_slab_eV": {"rev-vdW-DF2": 4.7, "r²SCAN+rVV10": 4.68, "optB88-vdW": 4.71, "BEEF-vdW": 4.68}, "tilt_of_each_tail_degrees": [49, 49], "thickness_Å": 13.5, "gauche_bonds_within_the_cell's_tails": 0, "each_molecule's_bonds_to_the_face_Å": ["O–Nb 2.27, O–Nb 2.28, O–Nb 2.29, O–Nb 2.30", "O–Nb 2.19, O–Nb 2.21"], "packings_relaxed_with_the_potential": 237, "DFT's_other_packings_above_it_eV_per_molecule": [0.01, 0.01, 0.3]}], "between_the_densities": {"molecules_per_nm²_with_the_lowest_energy_per_molecule": {"rev-vdW-DF2": 3.72, "r²SCAN+rVV10": 3.72, "optB88-vdW": 3.72, "BEEF-vdW": 3.72}, "one_density_is_within_0.05_eV_of_the_lowest_in_every_method": true, "energy_of_each_added_molecule_eV": {"from 3.72 to 4.34 per nm²": {"rev-vdW-DF2": -3.7, "r²SCAN+rVV10": -4.0, "optB88-vdW": -4.1, "BEEF-vdW": -3.2}, "from 4.34 to 5.21 per nm²": {"rev-vdW-DF2": -3.6, "r²SCAN+rVV10": -3.9, "optB88-vdW": -4.4, "BEEF-vdW": -1.9}}, "note": "An added molecule's energy is a small difference between two layers, which magnifies their errors several times."}, "structure_of_one_layer": {"molecules_per_nm²": 4.34, "cell_Å": [[0.951, 5.379, 0.0], [-3.804, 2.69, 0.0], [0.0, 0.0, 48.0]], "atoms_Å": ["Nb -2.85 4.03 1.00 held", "Nb -1.90 5.38 3.33 held", "Nb -1.90 1.35 5.70", "Nb -0.95 2.78 7.84", "Nb 0.00 4.03 1.00 held", "Nb 0.00 0.00 3.33 held", "Nb -2.88 4.01 5.67", "Nb -1.89 5.33 7.91", "Nb -1.90 1.34 1.00 held", "Nb -0.95 2.69 3.33 held", "Nb 0.03 4.07 5.65", "Nb -0.01 -0.01 8.09", "O -3.15 1.22 9.83", "P -1.87 1.58 10.62", "O -0.61 1.50 9.73", "O -2.01 3.05 11.23", "C -1.65 0.53 12.06", "C -2.86 0.45 13.00", "C -2.63 -0.57 14.11", "C -3.80 -0.68 15.09", "C -3.60 -1.78 16.13", "C -4.75 -1.88 17.14", "C -4.56 -3.00 18.17", "C -5.70 -3.09 19.18", "C -5.52 -4.21 20.20", "C -6.64 -4.28 21.24", "C -6.49 -5.44 22.22", "C -7.62 -5.52 23.24", "H -2.09 3.69 10.44", "H -1.39 -0.47 11.66", "H -0.75 0.90 12.58", "H -3.76 0.17 12.42", "H -3.06 1.45 13.43", "H -1.71 -0.30 14.67", "H -2.44 -1.56 13.65", "H -4.73 -0.88 14.52", "H -3.96 0.29 15.59", "H -2.65 -1.60 16.68", "H -3.47 -2.75 15.62", "H -5.70 -2.04 16.60", "H -4.86 -0.91 17.66", "H -3.60 -2.85 18.70", "H -4.46 -3.97 17.64", "H -6.66 -3.22 18.65", "H -5.78 -2.12 19.71", "H -4.55 -4.09 20.71", "H -5.46 -5.18 19.66", "H -7.62 -4.36 20.72", "H -6.68 -3.33 21.80", "H -6.44 -6.39 21.65", "H -5.52 -5.35 22.74", "H -7.50 -6.38 23.91", "H -8.60 -5.61 22.74", "H -7.66 -4.61 23.86"]}, "run_times": ["rev-vdW-DF2 relaxation of a molecule in VASP, with the learned potential PET-MAD-S choosing the steps, 4 runs (43 atoms): 391 to 605 s each on 32 vCPUs (AMD EPYC, Intel Xeon).", "single points of a molecule in VASP, in rev-vdW-DF2, optB88-vdW, BEEF-vdW (43 atoms): 412 s on 32 vCPUs (AMD EPYC).", "single points of a molecule in VASP, in r²SCAN+rVV10 (43 atoms): 683 s on 32 vCPUs (AMD EPYC).", "rev-vdW-DF2 relaxation of a molecule in VASP, with the learned potential PET-MAD-S choosing the steps (2 atoms): 160 s on 8 vCPUs (AMD EPYC).", "single points of a molecule in VASP, in rev-vdW-DF2, optB88-vdW, BEEF-vdW (2 atoms): 206 s on 8 vCPUs (AMD EPYC).", "single points of a molecule in VASP, in r²SCAN+rVV10 (2 atoms): 183 s on 8 vCPUs (AMD EPYC).", "search over packings with the learned potential PET-MAD-S and D3, 12 runs (44 to 112 atoms): 209 to 943 s each on 32 vCPUs (AMD EPYC, Intel Xeon).", "rev-vdW-DF2 relaxation in VASP, with the learned potential PET-MAD-S choosing the steps, 13 runs (54 to 112 atoms): 1,691 to 5,741 s each on 32 vCPUs (AMD EPYC, Intel Xeon).", "rev-vdW-DF2 relaxation in VASP, with the learned potential PET-MAD-S choosing the steps, 7 runs (12 to 28 atoms): 1,059 to 2,981 s each on 16 vCPUs (AMD EPYC, Intel Xeon).", "single points in VASP, in rev-vdW-DF2, optB88-vdW, BEEF-vdW, 3 runs (54 to 112 atoms): 1,538 to 6,237 s each on 32 vCPUs (AMD EPYC).", "single points in VASP, in r²SCAN+rVV10, 6 runs (12 to 112 atoms): 1,751 to 9,385 s each on 32 vCPUs (AMD EPYC).", "single points in VASP, in rev-vdW-DF2, with spin, 3 runs (54 to 112 atoms): 912 to 1,720 s each on 32 vCPUs (AMD EPYC).", "single points in VASP, in rev-vdW-DF2, optB88-vdW, BEEF-vdW, 3 runs (12 to 28 atoms): 2,241 to 6,884 s each on 16 vCPUs (AMD EPYC).", "search over packings with the learned potential PET-MAD-S and D3, 6 runs (24 to 54 atoms): 124 to 531 s each on 16 vCPUs (AMD EPYC)."]}